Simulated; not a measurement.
{"reaction": "Mo(MeCp)(CO)(NO) + SiF(OH)(OSiH3)2 → MoH(OSiF(OSiH3)2)(MeCp)(CO)(NO)", "site": "SiF(OH)(OSiH3)2 stands for a silanol beside a fluoride. The surface is silica.", "fragment": "Mo(MeCp)(CO)(NO) is a fragment of the precursor Mo(MeCp)(CO)2(NO), and the cost of making it is left out.", "what": "Oxidative addition. It breaks H–O, and makes Mo–H and Mo–O.", "abbreviations": {"MeCp": "methylcyclopentadienyl, C6H7"}, "about": "In area-selective deposition, unwanted growth often starts at a few sites or flaws of the surface that should stay bare. This is one first reaction at such a site, of a precursor, a fragment of one, an inhibitor, a co-reactant or a by-product. The second reactant is a small molecule that stands for one site of a surface, and its other groups only cap the bonds that would go on into the solid. It's free in the gas, so it lacks the solid's stiffness, crowding and neighbouring sites, and a cap that bends round and binds can set a value or a trend. Each molecule is taken as a monomer, though some dimerise, as many of Al's do. The entropies and rates are those of two free molecules, so they don't give a chance of sticking to a surface. The reaction was listed by rule, so the same pair may react faster in another way, and its molecules may never have been made. A complex may be held by a cap, and needn't be the lowest. Formulas show which atoms were joined at the start, and no multiple bonds.", "method": {"program": "PySCF 2.15.1, in Gaussian basis sets with density fitting. Elements beyond Kr have scalar-relativistic core potentials, and lighter ones no relativity.", "search": "The learned potential OrbMol-v2 searched each molecule's shapes, conformers and spins. It sought the path from random guesses with the bonds half made, and by drawing the free molecules together, and followed each saddle down on both sides. Isomers of one complex are taken to interconvert freely.", "structures": "The lowest few forms of each molecule and the lowest path's saddles were relaxed in ωB97X-D3(BJ), in def2-TZVP with def2-SVP on C and H. So were that path's intermediates, and the reactants' complex and the deepest one where the potential binds them by over 34 kJ/mol, in one whole spin. That functional also gave the harmonic vibrations (by finite differences), the dipoles, the Mayer bond orders and the Hirshfeld charges, whose free atoms are spherical, spin-restricted Hartree–Fock ones.", "energies": "Single points on those structures in def2-TZVPD, with no counterpoise correction. ωB97M-V is the main method, and each molecule has the spin that is lowest in it. Open shells are unrestricted, and so is a singlet saddle, pair's complex or molecule with a partly filled d shell, where ωB97X-D3(BJ) finds that lower. Those states were tested for stability only in that functional, from which the others start. The d⁰ molecules of Cr, Ru and Os were tested too, unless a doubt says otherwise, but are taken as open shells only where all four functionals prefer that by 8 kJ/mol or more, since exact exchange favours it. Other singlet molecules are restricted and untested. r²SCAN has no exact exchange, and usually puts barriers too low. Spin–orbit coupling is left out, but for the levels of free O, OH and halogen atoms, which are from separate first-order PBE0 runs in our DFT code.", "thermal_terms": "Ideal gases at 1 bar, of rigid rotors with unscaled harmonic vibrations, each in one conformer. The entropy of modes under about 100 cm⁻¹ is damped by Grimme's formula. All the methods share these terms.", "rates": "Transition-state theory from the free reactants over each saddle, with Eckart's tunnelling. That is in series with their meeting, as hard spheres 5 Å across, and with the products' parting, by detailed balance with such a meeting (or for a single product, with its falling apart at kT/h). They're forward rates, in the limit of high pressure, with any complex in a steady state. An error of 10 kJ/mol changes one eightfold at 300 °C. The shared entropies' error can be tenfold too, and isn't in the spread."}, "known_errors": ["Against measurements on small molecules, ωB97M-V missed three of our five marks. Its reaction enthalpies are off by 7 kJ/mol on average (8%) in 27 cases with no transition metal, which passed, and by 20 (24%) in 14 with one, which missed. Its 16 rates of abstraction are off threefold on average, which passed. Its 12 other rates are off twentyfold, and their changes between like cases by 106%, which missed. The worst are its only two of transition metals: Ti(NMe2)4 with NH3 is ten million times too slow, for no known reason, and Fe(CO)4 with H2, which changes spin, 20,000 times too fast. Its 20 activation energies are off by 7 kJ/mol (42%), which missed. In that order CCSD(T), which lacks that Ti case, is off by 6%, 16%, elevenfold, eightfold and 21%. Four more cases have no calculated rate. Nearly all the rates are of silanes and germanes, and none is of Mo, W, Ru, Rh or Ir, nor of an exchange between centres, a silylation, an addition to an oxo or a transfer of O.", "In 47 random cases with a rate, most of them small, a separate search from other random starts gave one over ten times higher in 1 (2%), by 300,000 times, and over ten times lower in 2.", "DFT refines only the potential's lowest saddle for a stage, unless that fails. ", "No site's model was checked against a measurement on a surface. So a small difference between two sites may be chance."], "molecules": {"Mo(MeCp)(CO)(NO)": {"spin": "singlet", "other_spins_over_it_kJ_mol": {"triplet": {"ωB97M-V": 20.3, "PW6B95-D3(BJ)": 29.6, "PBE0-D3(BJ)": 20.4, "r²SCAN-D4": 22.7}}, "charges_e": ["Mo +0.43"], "dipole_D": 4.03, "symmetry_number": 1}, "SiF(OH)(OSiH3)2": {"spin": "singlet", "reacting_bonds": ["H–O 0.96 Å, order 0.93"], "dipole_D": 1.27, "symmetry_number": 1}, "MoH(OSiF(OSiH3)2)(MeCp)(CO)(NO)": {"spin": "singlet", "reacting_bonds": ["Mo–H 1.69 Å, order 0.77", "Mo–O 2.04 Å, order 0.69"], "charges_e": ["Mo +0.52"], "dipole_D": 5.69, "symmetry_number": 1}}, "the_parted_bond_in_the_product": "H–O 3.51 Å, order 0.00", "reaction_enthalpy_at_298_K_kJ_mol": {"ωB97M-V": -133.7, "PW6B95-D3(BJ)": -129.9, "PBE0-D3(BJ)": -125.7, "r²SCAN-D4": -139.4, "range": "13.7 kJ/mol, 10% of their mean size", "signs": "agree"}, "of_which_zero_point_kJ_mol": 1.0, "reaction_entropy_at_298_K_J_mol_K": -228.2, "ωB97M-V_reaction_free_energy_at_1_bar_kJ_mol": {"100 °C": -48.1, "200 °C": -24.7, "300 °C": -1.4, "400 °C": 21.7}, "paths": [{"whole_spin": "singlet", "tries": 384, "path": "The lowest found. A lower one may exist.", "stages": [{"saddle_between": "the reactants' complex and the product, by descents on the potential, whose saddle is like this one", "imaginary_mode_cm-1": "1340i", "enthalpy_over_the_free_reactants_at_298_K_kJ_mol": {"ωB97M-V": -29.7, "PW6B95-D3(BJ)": -35.8, "PBE0-D3(BJ)": -42.3, "r²SCAN-D4": -54.1, "range": "24.4 kJ/mol, 60% of their mean size", "signs": "agree"}, "of_which_zero_point_kJ_mol": -4.4, "entropy_at_298_K_J_mol_K": -228.5, "parting": ["H–O 1.37 Å, order 0.28"], "forming": ["Mo–H 1.75 Å, order 0.46", "Mo–O 2.15 Å, order 0.42"], "other_bonds_between_the_two": ["C–H 1.75 Å, order 0.20"], "charge_on_the_first_reactants_atoms_e": 0.23, "structure_Å": "Mo 0.00 0.00 0.00; C 0.98 -3.01 -1.36; H 0.15 -2.98 -2.09; H 1.23 -4.06 -1.16; H 1.85 -2.53 -1.83; C 0.61 -2.32 -0.09; C 1.50 -1.64 0.80; H 2.58 -1.56 0.67; C 0.74 -1.13 1.89; H 1.13 -0.57 2.74; C -0.62 -1.47 1.68; H -1.46 -1.24 2.34; C -0.70 -2.21 0.45; H -1.61 -2.63 0.01; C -1.75 0.84 0.04; O -2.81 1.31 0.11; N 0.78 1.55 0.36; O 1.33 2.53 0.71; O 0.16 -0.08 -2.15; H -0.91 0.41 -1.43; Si 0.92 1.10 -2.95; F 1.01 0.66 -4.47; O 0.10 2.48 -2.88; Si 0.06 3.97 -2.19; H 1.43 4.42 -1.85; H -0.78 3.92 -0.97; H -0.54 4.91 -3.17; O 2.43 1.35 -2.41; Si 3.67 0.62 -1.63; H 3.64 0.95 -0.19; H 4.95 1.09 -2.23; H 3.58 -0.86 -1.78"}], "lowest_complexes_found": [{"what": "the reactants' complex", "enthalpy_over_the_free_reactants_at_298_K_kJ_mol": {"ωB97M-V": -168.7, "PW6B95-D3(BJ)": -165.1, "PBE0-D3(BJ)": -175.0, "r²SCAN-D4": -169.3, "range": "9.9 kJ/mol, 6% of their mean size", "signs": "agree"}, "entropy_at_298_K_J_mol_K": -229.7, "parting": ["H–O 0.96 Å, order 0.93"], "forming": ["Mo–H 4.93 Å, order 0.00", "Mo–O 4.38 Å, order 0.00"], "other_bonds_between_the_two": ["Mo–Si 2.47 Å, order 0.78", "Mo–H 1.72 Å, order 0.62"], "charge_on_the_first_reactants_atoms_e": 0.23}]}], "rates": {"°C": [100, 200, 300, 400], "log10_rate_constant_cm3_per_molecule_and_s": {"ωB97M-V": [-14.3, -15.0, -15.5, -15.8], "PW6B95-D3(BJ)": [-13.4, -14.3, -14.9, -15.3], "PBE0-D3(BJ)": [-12.5, -13.6, -14.3, -14.8], "r²SCAN-D4": [-10.9, -12.3, -13.2, -13.9], "range": [3.4, 2.7, 2.3, 1.9]}, "ωB97M-V_log10_chance_per_collision": [-4.6, -5.4, -5.9, -6.3], "ωB97M-V_limited_at_300_°C_by": "a saddle", "ωB97M-V_tunnelling_factor_at_the_highest_saddle": [1.0, 1.0, 1.0, 1.0]}, "doubts": ["Some of these results are doubtful; see the notes after them."], "notes_on_the_results": {"doubts": ["Its highest saddle lies below the free reactants in electronic energy, where transition-state theory overstates the rate. No barrier was sought on the way into the complex before it.", "The product's values are for its lowest isomer, whose new ligands are 140° apart. The path may end in a higher isomer that has them side by side, and no way between the two was sought."]}, "run_times": ["search over shapes, conformers and spins, with the learned potential OrbMol-v2, 2 runs (14 to 18 atoms): 96 to 97 s each on 4 vCPUs (AMD EPYC, Intel Xeon).", "ωB97X-D3(BJ) relaxations and vibrations, and single points in four functionals, in PySCF (18 atoms): 7,595 s on 16 vCPUs (AMD EPYC).", "ωB97X-D3(BJ) relaxations and vibrations, and single points in four functionals, in PySCF (14 atoms): 922 s on 8 vCPUs (AMD EPYC).", "search over shapes, conformers and spins, with the learned potential OrbMol-v2 (32 atoms): 715 s on 16 vCPUs (AMD EPYC).", "ωB97X-D3(BJ) relaxations and vibrations, and single points in four functionals, in PySCF (32 atoms): 28,296 s on 32 vCPUs (AMD EPYC).", "search for a reaction's path, with the learned potential OrbMol-v2, 3 runs (32 atoms): 1,451 to 2,443 s each on 16 vCPUs (AMD EPYC, Intel Xeon).", "ωB97X-D3(BJ) saddle search and vibrations, and single points in four functionals, in PySCF (32 atoms): 8,307 s on 32 vCPUs (AMD EPYC).", "ωB97X-D3(BJ) relaxation of a complex, its vibrations, and single points in four functionals, in PySCF (32 atoms): 12,634 s on 32 vCPUs (Intel Xeon).", "search for forms with a further donor on the metal, with the learned potential OrbMol-v2 (32 atoms): 65 s on 8 vCPUs (Intel Xeon)."]}